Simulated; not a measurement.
{"material": "I4₁/a SrWO₄(101) on P6₁ In₂Se₃(10-10)", "family": "junctions of semiconductors and insulators", "design": {"substrate": "In2Se3", "film": "SrWO4", "fit": 1}, "method": "One abrupt interface between two stoichiometric slabs in vacuum, at 0 K, with the film strained to the substrate. Indices are on the axes of each space group's standard setting. Each crystal was relaxed beforehand in r²SCAN+rVV10 in VASP. The learned potential PET-MAD ranked its faces and endings, and with D3 chose the arrangement, and but for magnetic metals and some other magnets set the film's thinning and inner displacements and each slab's far face, which DFT holds as they are. r²SCAN+rVV10 in our DFT code (PAW, 480 eV, dipole correction) relaxed up to 6 Å on each side of the interface, and the same atoms of each slab alone, for up to three pairs of endings. The values are those of the pair with the highest work of separation less the cost of its two cuts, which is the potential's less what the bare slabs gain in DFT. Band edges are those of the unstrained bulk crystals in HSE06, plus any spin–orbit shift from r²SCAN in VASP, lined up by the atoms' potentials in each slab's middle, and followed to the interface along any field there.", "check_against_measurements": {"summary": "The valence offsets were compared with published measurements on 103 pairs, whatever face was measured, and the conduction offsets on 40, many of them derived from measured gaps. They were 0.91 and 0.93 eV off (root mean square). Half of the valence offsets were within 0.38 eV, but 19 missed by over 1 eV, and the worst by 3.9 eV. Sorted afterwards, those with a face that is said to be made neutral by a partly filled plane, or with a warning of a field, did no better than predicting no change, and those with a gap of over 6 eV were about 1.2 eV off. The work and the dipole are unchecked. About a fifth of the library was added after this comparison: most of its magnets, ordered alloys and semimetals, every crystal of over 24 atoms, and those with Pr, Nd or a noble gas.", "properties": {"valence offset": {"bar": "missed, with a mean error in a change of 0.92 eV, against a bar of 0.35 and 1.76 for predicting no change", "least_change_taken_as_resolved": "0.95 eV"}, "conduction offset": {"bar": "missed, with a mean error in a change of 0.70 eV, against a bar of 0.35 and 1.42 for predicting no change", "least_change_taken_as_resolved": "0.95 eV"}}}, "known_limit": "Our DFT code often warns that a k-mesh, which is shifted off Γ, lacks the crystal's symmetry. For 107 bulk crystals with that warning, the HSE06 gaps were within 0.1 eV of VASP's. Its effect on the slabs is untested.", "warnings": ["Only those faces of In₂Se₃ that have small cells were tried, so it may have one of lower energy.", "Nothing tests how far the two crystals would react in time, or whether this interface could be grown. Other faces, endings or oxygen contents can give very different values."], "caution": "Some of these results are doubtful; see the notes after them.", "substrate": {"formula": "In2Se3", "space_group": "P6_1", "lattice_lengths_A": [7.203, 7.203, 19.316], "face": "(10-10)", "cells_in_the_ending": 1, "outer_planes_before_relaxing": "In₂Se₄, In₂Se₂ at 0.4 Å, Se₃ at 2.0 Å, In₄Se at 2.3 Å", "on_the_relaxed_bare_face": "each element's outermost atom lies at a depth of 0.0 Å for Se and 0.9 Å for In", "hse06_gap_eV": 1.86, "r2scan_rvv10_gap_without_spin_orbit_coupling_eV": 1.48, "spin_orbit_coupling_included": true, "bare_ionisation_energy_eV": 6.31, "bare_electron_affinity_eV": 4.45}, "film": {"formula": "SrWO4", "space_group": "I4_1/a", "lattice_lengths_A": [5.406, 5.406, 11.843], "face": "(101)", "cells_in_the_ending": 1, "outer_planes_before_relaxing": "SrO, O at 0.5 Å, O at 0.9 Å, WO at 1.4 Å", "on_the_relaxed_bare_face": "each element's outermost atom lies at a depth of 0.0 Å for O, 0.3 Å for Sr and 1.2 Å for W", "note": "The lattice lengths are the unstrained crystal's, and the bare levels the strained film's.", "hse06_gap_eV": 5.95, "r2scan_rvv10_gap_without_spin_orbit_coupling_eV": 4.91, "spin_orbit_coupling_included": true, "bare_ionisation_energy_eV": 6.63, "bare_electron_affinity_eV": 0.68}, "fit": "4 cells of SrWO₄(101) on 1 of In₂Se₃(10-10), with [11-1] along [1-210], in 139.1 Å² and 312 atoms; the film is strained by +3.7% and −4.7% in the plane and +1.3% along its normal", "values": {"valence_offset_eV": -1.94, "conduction_offset_eV": 2.15, "work_of_separation_J_per_m2": 0.5, "shortest_distance_across_A": 2.18, "interface_dipole_eV": -1.63, "alignment": "straddling (type I), with the lower conduction edge in In₂Se₃ and the higher valence edge in In₂Se₃"}, "standard_errors": {}, "definitions": {"valence_offset_eV": "The film's valence edge less the substrate's.", "conduction_offset_eV": "The film's conduction edge less the substrate's.", "work_of_separation_J_per_m2": "The energy to part the interface into two relaxed slabs, with the film still strained.", "shortest_distance_across_A": "The shortest distance between an atom of the substrate and one of the film.", "interface_dipole_eV": "How far joining raises the film's levels against the substrate's, from where a common vacuum level puts them."}, "search": ["the learned potential PET-MAD, with D3's dispersion, relaxed 64 placings of 2 pairs of endings, and has a work of separation of 0.50 J/m² for this one", "In₂Se₃ ends, before relaxing and in one cell of its face, in In₂Se₄, In₂Se₂ at 0.4 Å, Se₃ at 2.0 Å, In₄Se at 2.3 Å", "SrWO₄ ends, before relaxing and in one cell of its face, in SrO, O at 0.5 Å, O at 0.9 Å, WO at 1.4 Å"], "other_endings": ["in the same DFT with In₂Se₃ ending in Se₂, In₂Se at 0.5 Å, In₂Se₂ at 2.3 Å, In₂Se₄ at 2.6 Å (the cut goes through a plane of Se₃, and leaves it partly filled, with Se₂), which ranks 0.08 J/m² behind: valence offset −2.35 eV, conduction offset +1.74 eV, dipole −1.64 eV and work of separation 0.43 J/m², with a bare ionisation energy of 5.92 eV for In₂Se₃ and O–In nearest across (its joined cell's furthest atom, of Se, moved 1.06 Å)"], "bonding": "shortest distance across 2.18 Å (O–In, the film's atom first); contacts within 1.17 times their covalent radii and 0.7 Å of both atoms' shortest: O–In 2.2 per nm² at 2.18–2.32 Å, Sr–Se 4.3 per nm² at 3.02–3.55 Å", "structure": {"cell_A": [[7.203, 0.0, 0.0], [0.0, 19.316, 0.0], [0.0, 0.0, 57.6]], "symbols": "Se Se Se In Se In In In Se Se Se Se Se In In In In Se Se Se Se Se In In In Se In Se Se Se Se Se Se In Se In In In Se Se Se Se Se In In In In Se Se Se Se Se In In In Se In Se Se Se Se Se Se In Se In In In Se Se Se Se Se In In In In Se Se Se Se Se In In In Se In Se Se Se Se Se Se In Se In In In Se Se Se Se Se In In In In Se Se Se Se Se In In In Se In Se Se Se Sr O O O W O O W O O O Sr Sr O O O W O O W O O O Sr Sr O O O W O O W O O O Sr Sr O O O W O O W O O O Sr Sr O O O W O O W O O O Sr Sr O O O W O O W O O O Sr Sr O O O W O O W O O O Sr Sr O O O W O O W O O O Sr Sr O O O W O O W O O O Sr Sr O O O W O O W O O O Sr Sr O O O W O O W O O O Sr Sr O O O W O O W O O O Sr Sr O O O W O O W O O O Sr Sr O O O W O O W O O O Sr Sr O O O W O O W O O O Sr Sr O O O W O O W O O O Sr", "substrate_atoms": 120, "positions_from_the_learned_potential_A": [[2.48, 18.68, 6.97], [4.63, 10.37, 6.83], [2.42, 6.29, 6.84], [2.98, 3.97, 7.49], [5.3, 15.63, 7.12], [4.66, 0.6, 7.57], [4.36, 12.81, 7.55], [2.75, 16.02, 7.66], [5.07, 2.86, 6.56], [2.02, 13.69, 6.97], [5.8, 6.84, 8.74], [1.23, 9.59, 8.92], [1.25, 2.77, 8.98], [1.19, 6.95, 9.0], [5.76, 9.68, 9.0], [1.43, 19.25, 9.37], [6.25, 16.29, 9.38], [6.12, 12.7, 9.5], [5.99, 19.05, 9.53], [1.54, 16.51, 9.94], [5.13, 3.63, 10.93], [2.16, 12.81, 11.11], [4.76, 6.54, 11.11], [2.56, 3.28, 11.22], [2.27, 10.16, 11.23], [2.17, 6.09, 11.26], [4.66, 13.39, 11.43], [4.6, 16.05, 11.37], [2.92, 0.42, 11.45], [4.71, 9.37, 11.43], [6.08, 18.99, 13.2], [0.73, 10.05, 13.31], [6.27, 6.39, 13.32], [6.08, 3.75, 13.34], [1.41, 15.77, 13.36], [1.29, 0.53, 13.44], [1.05, 12.89, 13.52], [6.03, 16.11, 13.58], [1.4, 3.17, 13.59], [5.69, 13.27, 13.76], [2.24, 6.83, 15.02], [4.87, 9.61, 15.21], [4.67, 2.9, 15.31], [4.79, 6.97, 15.38], [2.23, 9.67, 15.41], [4.98, 0.01, 15.55], [2.41, 16.63, 15.57], [2.53, 12.55, 15.64], [2.33, 19.27, 15.75], [4.96, 16.49, 15.93], [1.51, 3.61, 17.19], [5.8, 12.83, 17.36], [1.17, 6.45, 17.37], [6.15, 3.23, 17.44], [5.92, 10.19, 17.52], [5.79, 6.12, 17.59], [1.12, 13.41, 17.61], [0.93, 16.05, 17.63], [6.48, 0.39, 17.64], [1.12, 9.34, 17.75], [2.48, 18.99, 19.44], [4.33, 10.05, 19.55], [2.67, 6.39, 19.56], [2.48, 3.75, 19.58], [5.01, 15.77, 19.6], [4.89, 0.53, 19.68], [4.65, 12.89, 19.75], [2.43, 16.11, 19.82], [5.0, 3.17, 19.83], [2.09, 13.27, 20.0], [5.84, 6.83, 21.26], [1.27, 9.61, 21.44], [1.07, 2.9, 21.55], [1.19, 6.97, 21.62], [5.83, 9.67, 21.65], [1.38, 0.01, 21.78], [6.01, 16.63, 21.81], [6.14, 12.55, 21.88], [5.93, 19.27, 21.99], [1.36, 16.49, 22.17], [5.12, 3.61, 23.43], [2.2, 12.83, 23.6], [4.77, 6.45, 23.61], [2.55, 3.23, 23.68], [2.31, 10.19, 23.75], [2.19, 6.12, 23.83], [4.72, 13.41, 23.85], [4.53, 16.05, 23.87], [2.87, 0.39, 23.88], [4.73, 9.34, 23.99], [6.13, 19.01, 25.64], [0.72, 10.14, 25.79], [5.96, 6.41, 25.95], [6.12, 3.78, 25.79], [1.53, 15.76, 25.85], [1.34, 0.51, 25.96], [1.14, 12.93, 26.03], [6.13, 16.11, 26.0], [1.39, 3.15, 26.08], [5.76, 13.29, 26.2], [1.82, 6.96, 27.44], [4.8, 9.09, 27.95], [4.5, 3.19, 27.74], [4.11, 5.88, 27.78], [2.31, 9.66, 27.79], [5.11, 19.07, 28.04], [2.49, 16.55, 28.11], [2.67, 12.48, 28.14], [2.47, 19.21, 28.22], [5.13, 16.42, 28.38], [1.26, 4.2, 29.69], [6.06, 13.15, 29.69], [0.48, 6.7, 29.83], [6.05, 3.3, 29.99], [6.13, 10.71, 29.23], [5.12, 6.02, 30.16], [1.39, 13.43, 30.21], [1.66, 15.94, 30.42], [6.42, 0.69, 29.98], [1.0, 9.42, 30.09], [1.08, 6.62, 50.73], [5.26, 12.12, 51.04], [6.23, 7.99, 50.6], [0.96, 10.03, 50.06], [4.62, 7.96, 49.87], [4.06, 9.64, 49.55], [1.64, 7.7, 48.67], [0.91, 9.32, 48.45], [6.44, 11.89, 48.31], [6.5, 9.14, 47.69], [0.12, 5.49, 47.38], [4.45, 10.7, 47.25], [6.11, 7.28, 46.0], [1.43, 7.76, 45.88], [4.01, 8.85, 45.53], [5.83, 10.94, 45.1], [2.41, 8.71, 44.74], [7.1, 5.5, 44.46], [6.63, 8.49, 43.81], [5.91, 10.1, 43.52], [2.49, 7.88, 43.16], [4.31, 9.96, 42.74], [6.88, 11.06, 42.39], [0.41, 6.71, 42.26], [3.93, 8.11, 41.02], [6.46, 8.59, 40.89], [0.03, 4.85, 40.54], [1.86, 6.94, 40.12], [0.24, 9.54, 39.76], [6.72, 11.16, 39.48], [4.46, 9.33, 38.82], [1.93, 6.11, 38.54], [0.32, 8.71, 38.18], [0.34, 5.96, 37.76], [4.74, 11.9, 37.43], [5.46, 7.53, 37.28], [1.76, 8.95, 36.02], [4.27, 9.32, 35.83], [6.84, 10.48, 35.51], [7.07, 7.72, 34.97], [5.24, 10.3, 34.71], [2.71, 7.1, 34.52], [0.27, 5.06, 33.88], [6.95, 6.71, 33.51], [5.16, 9.46, 33.15], [5.27, 6.7, 33.02], [0.8, 7.16, 32.08], [1.53, 3.32, 32.55], [2.88, 11.45, 50.73], [7.06, 16.95, 51.04], [0.83, 12.81, 50.6], [2.76, 14.86, 50.06], [6.42, 12.78, 49.87], [5.87, 14.47, 49.55], [3.44, 12.53, 48.67], [2.71, 14.15, 48.45], [1.03, 16.72, 48.31], [1.09, 13.97, 47.69], [1.92, 10.32, 47.38], [6.25, 15.53, 47.25], [0.7, 12.11, 46.0], [3.23, 12.59, 45.88], [5.81, 13.68, 45.53], [0.43, 15.77, 45.1], [4.21, 13.54, 44.74], [1.7, 10.33, 44.46], [1.23, 13.32, 43.81], [0.5, 14.93, 43.52], [4.29, 12.7, 43.16], [6.11, 14.79, 42.74], [1.48, 15.89, 42.39], [2.21, 11.54, 42.26], [5.73, 12.94, 41.02], [1.06, 13.42, 40.89], [1.83, 9.68, 40.54], [3.66, 11.77, 40.12], [2.04, 14.37, 39.76], [1.32, 15.99, 39.48], [6.26, 14.16, 38.82], [3.73, 10.94, 38.54], [2.12, 13.54, 38.18], [2.14, 10.79, 37.76], [6.53, 16.74, 37.45], [0.03, 12.39, 37.22], [3.52, 13.74, 36.05], [6.03, 14.16, 35.76], [1.41, 15.22, 35.69], [1.54, 12.47, 34.9], [7.08, 15.18, 34.73], [4.41, 11.86, 34.49], [2.03, 10.01, 33.53], [1.37, 11.65, 33.34], [7.02, 14.31, 33.17], [6.88, 11.55, 32.87], [2.27, 12.5, 31.97], [3.29, 8.08, 32.37], [4.68, 16.28, 50.73], [1.66, 2.46, 51.04], [2.63, 17.64, 50.6], [4.57, 0.37, 50.06], [1.02, 17.61, 49.87], [0.46, 19.3, 49.55], [5.24, 17.36, 48.67], [4.51, 18.97, 48.45], [2.84, 2.23, 48.31], [2.9, 18.8, 47.69], [3.72, 15.15, 47.38], [0.85, 1.05, 47.25], [2.5, 16.94, 46.0], [5.04, 17.42, 45.88], [0.41, 18.51, 45.53], [2.23, 1.28, 45.1], [6.01, 18.37, 44.74], [3.5, 15.15, 44.46], [3.03, 18.15, 43.81], [2.31, 0.45, 43.52], [6.09, 17.53, 43.16], [0.71, 0.3, 42.74], [3.28, 1.4, 42.39], [4.01, 16.36, 42.26], [0.33, 17.77, 41.02], [2.86, 18.25, 40.89], [3.63, 14.51, 40.54], [5.46, 16.6, 40.12], [3.84, 19.2, 39.76], [3.12, 1.5, 39.48], [0.86, 18.98, 38.82], [5.53, 15.77, 38.54], [3.92, 18.37, 38.18], [3.94, 15.62, 37.76], [1.15, 2.25, 37.45], [1.84, 17.16, 37.29], [5.32, 18.59, 36.03], [0.62, 18.96, 35.95], [3.24, 0.82, 35.56], [3.33, 17.34, 35.21], [1.61, 0.63, 34.84], [6.23, 16.73, 34.54], [3.74, 14.84, 33.78], [3.15, 16.53, 33.63], [1.57, 19.18, 33.25], [1.41, 16.47, 33.26], [4.17, 17.32, 32.42], [4.94, 13.18, 32.54], [6.48, 1.79, 50.73], [3.46, 7.29, 51.04], [4.43, 3.16, 50.6], [6.37, 5.2, 50.06], [2.82, 3.13, 49.87], [2.26, 4.81, 49.55], [7.04, 2.87, 48.67], [6.31, 4.49, 48.45], [4.64, 7.06, 48.31], [4.7, 4.31, 47.69], [5.52, 0.66, 47.38], [2.65, 5.87, 47.25], [4.3, 2.45, 46.0], [6.84, 2.93, 45.88], [2.21, 4.02, 45.53], [4.03, 6.11, 45.1], [0.61, 3.88, 44.74], [5.3, 0.67, 44.46], [4.83, 3.66, 43.81], [4.11, 5.27, 43.52], [0.69, 3.05, 43.16], [2.51, 5.13, 42.74], [5.08, 6.23, 42.39], [5.82, 1.88, 42.26], [2.13, 3.28, 41.02], [4.66, 3.76, 40.89], [5.44, 0.02, 40.54], [0.05, 2.11, 40.12], [5.64, 4.71, 39.76], [4.92, 6.33, 39.48], [2.66, 4.5, 38.82], [0.13, 1.28, 38.54], [5.72, 3.88, 38.18], [5.74, 1.13, 37.76], [2.93, 7.09, 37.44], [3.64, 2.68, 37.26], [7.12, 4.04, 36.11], [2.45, 4.54, 35.92], [5.08, 5.67, 35.64], [5.09, 2.92, 35.01], [3.48, 5.5, 34.83], [0.85, 2.23, 34.61], [5.77, 0.45, 33.7], [5.12, 2.09, 33.43], [3.45, 4.68, 33.27], [3.51, 1.91, 32.77], [6.13, 2.99, 32.21], [6.71, 17.87, 32.36]], "relaxed_positions_A": [[2.48, 18.68, 6.97], [4.63, 10.37, 6.83], [2.42, 6.29, 6.84], [2.98, 3.97, 7.49], [5.3, 15.63, 7.12], [4.66, 0.6, 7.57], [4.36, 12.81, 7.55], [2.75, 16.02, 7.66], [5.07, 2.86, 6.56], [2.02, 13.69, 6.97], [5.8, 6.84, 8.74], [1.23, 9.59, 8.92], [1.25, 2.77, 8.98], [1.19, 6.95, 9.0], [5.76, 9.68, 9.0], [1.43, 19.25, 9.37], [6.25, 16.29, 9.38], [6.12, 12.7, 9.5], [5.99, 19.05, 9.53], [1.54, 16.51, 9.94], [5.13, 3.63, 10.93], [2.16, 12.81, 11.11], [4.76, 6.54, 11.11], [2.56, 3.28, 11.22], [2.27, 10.16, 11.23], [2.17, 6.09, 11.26], [4.66, 13.39, 11.43], [4.6, 16.05, 11.37], [2.92, 0.42, 11.45], [4.71, 9.37, 11.43], [6.08, 18.99, 13.2], [0.73, 10.05, 13.31], [6.27, 6.39, 13.32], [6.08, 3.75, 13.34], [1.41, 15.77, 13.36], [1.29, 0.53, 13.44], [1.05, 12.89, 13.52], [6.03, 16.11, 13.58], [1.4, 3.17, 13.59], [5.69, 13.27, 13.76], [2.24, 6.83, 15.02], [4.87, 9.61, 15.21], [4.67, 2.9, 15.31], [4.79, 6.97, 15.38], [2.23, 9.67, 15.41], [4.98, 0.01, 15.55], [2.41, 16.63, 15.57], [2.53, 12.55, 15.64], [2.33, 19.27, 15.75], [4.96, 16.49, 15.93], [1.51, 3.61, 17.19], [5.8, 12.83, 17.36], [1.17, 6.45, 17.37], [6.15, 3.23, 17.44], [5.92, 10.19, 17.52], [5.79, 6.12, 17.59], [1.12, 13.41, 17.61], [0.93, 16.05, 17.63], [6.48, 0.39, 17.64], [1.12, 9.34, 17.75], [2.48, 18.99, 19.44], [4.33, 10.05, 19.55], [2.67, 6.39, 19.56], [2.48, 3.75, 19.58], [5.01, 15.77, 19.6], [4.89, 0.53, 19.68], [4.65, 12.89, 19.75], [2.43, 16.11, 19.82], [5.0, 3.17, 19.83], [2.09, 13.27, 20.0], [5.84, 6.83, 21.26], [1.27, 9.61, 21.44], [1.07, 2.9, 21.55], [1.19, 6.97, 21.62], [5.83, 9.67, 21.65], [1.38, 0.01, 21.78], [6.01, 16.63, 21.81], [6.14, 12.55, 21.88], [5.93, 19.27, 21.99], [1.36, 16.49, 22.17], [5.12, 3.61, 23.43], [2.2, 12.83, 23.6], [4.77, 6.45, 23.61], [2.55, 3.23, 23.68], [2.31, 10.19, 23.75], [2.19, 6.12, 23.83], [4.72, 13.41, 23.85], [4.53, 16.05, 23.87], [2.87, 0.39, 23.88], [4.73, 9.34, 23.99], [6.12, 19.02, 25.64], [0.72, 10.12, 25.79], [5.96, 6.41, 25.96], [6.12, 3.77, 25.79], [1.51, 15.76, 25.84], [1.34, 0.51, 25.96], [1.14, 12.93, 26.03], [6.12, 16.1, 26.0], [1.4, 3.16, 26.08], [5.75, 13.28, 26.2], [1.82, 6.97, 27.45], [4.8, 9.09, 27.97], [4.5, 3.18, 27.74], [4.1, 5.86, 27.78], [2.31, 9.69, 27.8], [5.09, 19.07, 28.04], [2.47, 16.56, 28.1], [2.66, 12.5, 28.15], [2.45, 19.22, 28.23], [5.11, 16.41, 28.39], [1.27, 4.21, 29.69], [6.06, 13.14, 29.69], [0.47, 6.7, 29.83], [6.06, 3.3, 29.98], [6.13, 10.7, 29.26], [5.12, 6.0, 30.16], [1.38, 13.45, 30.23], [1.64, 15.95, 30.41], [6.41, 0.69, 29.98], [1.02, 9.44, 30.11], [1.09, 6.62, 50.72], [5.26, 12.12, 51.03], [6.24, 7.99, 50.59], [0.97, 10.03, 50.06], [4.63, 7.96, 49.86], [4.07, 9.64, 49.54], [1.64, 7.7, 48.66], [0.91, 9.32, 48.44], [6.44, 11.89, 48.3], [6.5, 9.14, 47.69], [0.12, 5.49, 47.37], [4.46, 10.7, 47.25], [6.11, 7.28, 46.0], [1.44, 7.76, 45.87], [4.01, 8.85, 45.52], [5.84, 10.94, 45.09], [2.42, 8.71, 44.73], [7.1, 5.5, 44.45], [6.64, 8.49, 43.8], [5.91, 10.1, 43.51], [2.5, 7.88, 43.15], [4.32, 9.96, 42.73], [6.89, 11.06, 42.38], [0.42, 6.71, 42.25], [3.94, 8.11, 41.01], [6.47, 8.59, 40.89], [0.04, 4.85, 40.54], [1.86, 6.94, 40.11], [0.24, 9.54, 39.75], [6.73, 11.16, 39.47], [4.47, 9.33, 38.82], [1.94, 6.11, 38.53], [0.32, 8.71, 38.17], [0.34, 5.96, 37.75], [4.75, 11.9, 37.42], [5.47, 7.54, 37.27], [1.76, 8.95, 36.01], [4.26, 9.32, 35.82], [6.84, 10.48, 35.51], [7.07, 7.73, 34.97], [5.25, 10.29, 34.7], [2.7, 7.09, 34.52], [0.27, 5.06, 33.88], [6.96, 6.71, 33.51], [5.17, 9.46, 33.14], [5.28, 6.7, 33.01], [0.81, 7.16, 32.08], [1.53, 3.33, 32.56], [2.89, 11.45, 50.72], [7.07, 16.95, 51.03], [0.84, 12.82, 50.59], [2.77, 14.86, 50.06], [6.43, 12.79, 49.86], [5.87, 14.47, 49.54], [3.44, 12.53, 48.66], [2.71, 14.15, 48.44], [1.04, 16.72, 48.3], [1.1, 13.97, 47.69], [1.92, 10.32, 47.37], [6.26, 15.53, 47.25], [0.71, 12.11, 46.0], [3.24, 12.59, 45.87], [5.81, 13.68, 45.52], [0.43, 15.77, 45.09], [4.22, 13.54, 44.73], [1.7, 10.33, 44.45], [1.24, 13.32, 43.8], [0.51, 14.93, 43.51], [4.3, 12.7, 43.15], [6.12, 14.79, 42.73], [1.49, 15.89, 42.38], [2.22, 11.54, 42.25], [5.74, 12.94, 41.01], [1.07, 13.42, 40.89], [1.84, 9.68, 40.54], [3.66, 11.77, 40.11], [2.05, 14.37, 39.75], [1.33, 15.99, 39.47], [6.27, 14.16, 38.82], [3.74, 10.94, 38.53], [2.12, 13.54, 38.17], [2.14, 10.79, 37.75], [6.54, 16.73, 37.43], [0.04, 12.39, 37.22], [3.52, 13.74, 36.06], [6.04, 14.16, 35.75], [1.41, 15.22, 35.68], [1.55, 12.48, 34.91], [7.1, 15.17, 34.72], [4.4, 11.86, 34.5], [2.03, 10.01, 33.53], [1.37, 11.66, 33.35], [7.04, 14.31, 33.15], [6.87, 11.54, 32.9], [2.27, 12.51, 31.98], [3.29, 8.08, 32.37], [4.69, 16.28, 50.72], [1.66, 2.46, 51.03], [2.64, 17.64, 50.59], [4.57, 0.37, 50.06], [1.02, 17.61, 49.86], [0.47, 19.3, 49.54], [5.24, 17.36, 48.66], [4.51, 18.97, 48.44], [2.84, 2.23, 48.3], [2.9, 18.8, 47.69], [3.72, 15.15, 47.37], [0.86, 1.05, 47.25], [2.51, 16.94, 46.0], [5.04, 17.42, 45.87], [0.41, 18.51, 45.52], [2.23, 1.28, 45.09], [6.02, 18.37, 44.73], [3.5, 15.15, 44.45], [3.04, 18.15, 43.8], [2.31, 0.45, 43.51], [6.1, 17.53, 43.15], [0.72, 0.3, 42.73], [3.29, 1.4, 42.38], [4.02, 16.37, 42.25], [0.34, 17.77, 41.01], [2.87, 18.25, 40.89], [3.64, 14.51, 40.54], [5.46, 16.6, 40.11], [3.85, 19.2, 39.75], [3.13, 1.5, 39.47], [0.86, 18.99, 38.82], [5.54, 15.77, 38.53], [3.92, 18.37, 38.17], [3.94, 15.62, 37.75], [1.16, 2.24, 37.44], [1.84, 17.16, 37.29], [5.32, 18.58, 36.03], [0.62, 18.97, 35.95], [3.24, 0.83, 35.56], [3.33, 17.35, 35.21], [1.61, 0.63, 34.84], [6.22, 16.73, 34.54], [3.74, 14.84, 33.79], [3.15, 16.53, 33.63], [1.57, 19.17, 33.26], [1.4, 16.46, 33.27], [4.17, 17.31, 32.43], [4.95, 13.17, 32.55], [6.49, 1.79, 50.72], [3.46, 7.29, 51.03], [4.44, 3.16, 50.59], [6.37, 5.2, 50.06], [2.83, 3.13, 49.86], [2.27, 4.81, 49.54], [7.04, 2.87, 48.66], [6.32, 4.49, 48.44], [4.64, 7.06, 48.3], [4.7, 4.31, 47.69], [5.52, 0.66, 47.37], [2.66, 5.88, 47.25], [4.31, 2.45, 46.0], [6.84, 2.93, 45.87], [2.21, 4.02, 45.52], [4.04, 6.11, 45.09], [0.62, 3.88, 44.73], [5.3, 0.67, 44.45], [4.84, 3.67, 43.8], [4.11, 5.27, 43.51], [0.7, 3.05, 43.15], [2.52, 5.13, 42.73], [5.09, 6.23, 42.38], [5.82, 1.88, 42.25], [2.14, 3.28, 41.01], [4.67, 3.76, 40.89], [5.44, 0.03, 40.54], [0.06, 2.11, 40.11], [5.65, 4.71, 39.75], [4.93, 6.33, 39.47], [2.67, 4.5, 38.82], [0.14, 1.28, 38.53], [5.72, 3.88, 38.17], [5.74, 1.13, 37.75], [2.94, 7.08, 37.43], [3.65, 2.68, 37.26], [7.12, 4.04, 36.11], [2.45, 4.54, 35.91], [5.08, 5.68, 35.64], [5.1, 2.93, 35.02], [3.48, 5.5, 34.83], [0.84, 2.23, 34.6], [5.78, 0.46, 33.71], [5.12, 2.09, 33.44], [3.46, 4.67, 33.27], [3.5, 1.91, 32.79], [6.14, 2.98, 32.21], [6.71, 17.88, 32.38]], "largest_force_eV_per_A": 0.025}, "notes_on_the_results": {"warnings": ["The joined cell has rearranged, moving an atom of In in In₂Se₃ by 1.3 Å, and another search could end elsewhere."]}, "run_times": ["structure search with the learned potential PET-MAD and D3 (312 atoms): 1,119 s on 16 vCPUs (AMD EPYC).", "r²SCAN+rVV10 potentials and edges of a bulk crystal in our DFT code, 2 runs (12 to 30 atoms): 6 to 32 s each on 16 vCPUs (AMD EPYC).", "HSE06 band edges of a bulk crystal in our DFT code (30 atoms): 81 s on 60 vCPUs (Intel Xeon).", "HSE06 band edges of a bulk crystal in our DFT code (12 atoms): 15 s on 16 vCPUs (Intel Xeon).", "r²SCAN+rVV10 relaxation of a slab in our DFT code, 4 runs (120 to 312 atoms): 174 to 1,790 s each on 16 vCPUs (AMD EPYC, Intel Xeon).", "r²SCAN+rVV10 single point of a slab in our DFT code, 2 runs (312 atoms): 656 to 735 s each on 60 vCPUs (Intel Xeon).", "r²SCAN+rVV10 single point of a slab in our DFT code, 3 runs (120 to 192 atoms): 450 to 454 s each on 16 vCPUs (Intel Xeon).", "r²SCAN+rVV10 relaxation of a slab in our DFT code (312 atoms): 734 s on 60 vCPUs (Intel Xeon)."]}